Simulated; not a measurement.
{"property": "how strain changes a point defect's energies", "host": "crystalline InGaZnO4 with Ga and Zn ordered", "formula": "InGaZnO4", "defect": "an interstitial H", "symbol": "H_i", "method": "Plane-wave PAW DFT, in a supercell of 168 sites with one k-point away from Γ, Gaussian smearing of 0.01 eV and no symmetry, at 0 K and without vibrations, dispersion or spin–orbit coupling. Each charge starts from its own lowest site, structure and spin, which a search of many sites, rebonded shapes and random moves had found in r²SCAN and HSE06, without strain and with an older build. HSE06 relaxed the atoms to 0.005 eV/Å without strain, and to 0.01 at each strain of the series. DD-r²SCAN and r²SCAN each moved the atoms again, without strain. Each method has its own lattice and elastic constants, and its cutoff's middle is 510 eV in HSE06, 570 eV in DD-r²SCAN and 570 eV in r²SCAN. DD-r²SCAN is a dielectric-dependent global hybrid on r²SCAN, whose 24.7% of exact exchange is the inverse of r²SCAN's optical permittivity. Each relaxed cell was searched for lower electronic states. A strained one starts from the unstrained structure and magnetic order, so another form may come lower under strain. Dipoles come from the stress less the perfect supercell's, averaged over the defect's own symmetry. Charged formation energies have Kumagai and Oba's correction, with r²SCAN's static permittivity and its slope in the strain. Their dipoles take the band edge's own slope, in place of the program's estimated offset.", "known_error": "Against measurements, and as a share of their mean size, HSE06 missed the volumes of 12 dopants in Si, Ge, GaAs and diamond by 20% on average, the pressure shifts of 16 levels in Si, Ge, GaAs and InP by 19%, and the traceless dipoles of 6 defects in Si and diamond by 26%, with every clear sign right. Most of those levels' shifts are largely the band's own. No other host was checked, and so no oxide or nitride.", "definitions": "Strain and stress are positive in tension. The conventional cell's a lies along x and its b in the plane of x and y, and tensors are listed as xx, yy, zz, yz, xz and xy. The elastic dipole is minus the formation energy's slope in the strain, with the atoms' chemical potentials fixed. The relaxation volume is that energy's slope in the pressure, where 1 Å³ is 6.24 meV/GPa. It's the crystal's change of volume at a fixed number of sites. An atom's listed neighbours are only its nearest, and may leave out bonds that are over about a tenth longer. A charged defect's values depend on where its electrons go, and have the Fermi level tied to the valence band's top unless they name the conduction band. Where a strain splits either edge, dipoles and slopes take its mean, while the series takes the highest valence state and the lowest conduction one. Under biaxial strain the crystal is a film on the named plane with a free face, and under uniaxial stress a bar along the named direction with free sides, both by linear elasticity. The values hold only for the printed form and its copies under the host's symmetry. Any form on an unlike site or along an unlike bond wasn't strained, though it can lie close in energy and have slopes of the other sign.", "notes": [], "host_crystal": {"space_group": "P2/m", "a_b_c_Å": {"HSE06": [5.751, 3.292, 8.862], "DD-r²SCAN": [5.718, 3.272, 8.774], "r²SCAN": [5.758, 3.296, 8.828]}, "β_in_HSE06_degrees": 103.1, "volume_per_atom_Å3": {"HSE06": 11.67, "DD-r²SCAN": 11.42, "r²SCAN": 11.65}, "bulk_modulus_GPa": {"HSE06": 171, "DD-r²SCAN": 189, "r²SCAN": 176}, "elastic_constants_in_HSE06_GPa": {"C11": 278, "C12": 146, "C13": 133, "C15": 8, "C22": 283, "C23": 132, "C25": -10, "C33": 206, "C35": 2, "C44": 73, "C46": -11, "C55": 71, "C66": 66}, "band_gap_eV": {"HSE06": 3.03, "DD-r²SCAN": 4.2, "r²SCAN": 1.79}, "gap_under_pressure_meV_per_GPa": {"HSE06": 23.1, "DD-r²SCAN": 23.0, "r²SCAN": 19.7}, "dipole_to_add_per_unit_charge_for_the_conduction_band_in_HSE06_eV": [6.1, 8.3, 1.0, 0.0, 0.0, 0.0]}, "states": [{"charge": 1, "net_spin_μB": 0, "structure_in_HSE06": {"point_group_within_0.1_Å": "m", "in_words": "One H lies between the sites, with 1 O at 0.96 Å. The host's other largest moves are O by 0.34 Å.", "nearest_atoms_Å": ["H 0.00 0.00 0.00", "O 0.13 -0.02 -0.95"]}, "Bader_charges_and_volumes_in_HSE06": "H +0.59 e and 1.4 Å³; the perfect host's Ga +1.99 e and 8.0 Å³; the perfect host's In +1.98 e and 11.6 Å³; the perfect host's O -1.33 e and 13.1 Å³; the perfect host's Zn +1.35 e and 9.8 Å³", "elastic_dipole_eV": {"HSE06": [4.7, 1.3, 9.6, 0.0, 1.2, 0.0], "DD-r²SCAN": [4.8, 1.4, 10.2, 0.0, 1.2, 0.0], "r²SCAN": [5.0, 1.9, 10.4, 0.0, 0.9, 0.0]}, "relaxation_volume_Å3": {"HSE06": 6.1, "DD-r²SCAN": 5.6, "r²SCAN": 6.1}, "relaxation_volume_with_the_Fermi_level_at_the_conduction_band_Å3": {"HSE06": 9.8, "DD-r²SCAN": 9.3, "r²SCAN": 9.3}, "slopes_of_the_formation_energy": {"meV_per_%_of_biaxial_strain": {"(0 0 1)": {"HSE06": 64, "DD-r²SCAN": 63, "r²SCAN": 59}}, "meV_per_%_of_strain_under_uniaxial_stress": {"[1 0 0]": {"HSE06": 2, "DD-r²SCAN": 0, "r²SCAN": 0}}}}], "agreement_of_the_methods": "Each of the defect's volumes and slopes has 3 methods. Of the 3 that aren't close to zero, they agree on every sign, and their range is a median 8% of the largest size.", "series_in_HSE06": {"hydrostatic_pressure": {"volume_change_%": [-1.5, 0.0, 1.5], "pressure_GPa": [2.68, 0.0, -2.45], "band_gap_eV": [3.092, 3.032, 2.974], "charge_+1": {"change_in_formation_energy_meV": [98, 0, -94], "the_same_at_the_conduction_band_meV": [157, 0, -153], "mean_distance_from_H_to_its_1_nearest_O_Å": [0.964, 0.964, 0.965]}}, "biaxial_strain_on_(0 0 1)": {"strain_%": [-2.0, -1.0, 0.0, 1.0, 2.0], "stress_GPa": [-5.47, -2.64, 0.0, 2.47, 4.77], "volume_change_per_unit_strain": 0.71, "band_gap_eV": [3.303, 3.166, 3.032, 2.904, 2.783], "rise_of_the_valence_top_beyond_its_mean_slope_meV": [0, 0, 0, -1, -5], "charge_+1": {"change_in_formation_energy_meV": [-102, -57, 0, 65, 133], "the_same_at_the_conduction_band_meV": [168, 77, 0, -63, -116], "mean_distance_from_H_to_its_1_nearest_O_Å": [0.968, 0.966, 0.964, 0.963, 0.965]}}, "uniaxial_stress_along_[1 0 0]": {"strain_%": [-1.0, 0.0, 1.0], "stress_GPa": [-1.73, 0.0, 1.7], "volume_change_per_unit_strain": 0.24, "band_gap_eV": [3.063, 3.032, 3.002], "charge_+1": {"change_in_formation_energy_meV": [-2, 0, 0], "the_same_at_the_conduction_band_meV": [29, 0, -30], "mean_distance_from_H_to_its_1_nearest_O_Å": [0.965, 0.964, 0.964]}}}, "run_times": ["HSE06 relaxation and search for lower states of the perfect supercell, in the DFT code (168 atoms): 39 s on one H100.", "HSE06 relaxation and search for lower states, in the DFT code (169 atoms): 40 s on one H200.", "HSE06 relaxations and searches for lower states under strain of the perfect supercell, in the DFT code, 3 runs (168 atoms): 62 to 110 s each on one H200.", "HSE06 relaxations and searches for lower states under strain, in the DFT code (169 atoms): 242 s on one H200.", "DD-r²SCAN relaxation and search for lower states of the perfect supercell, in the DFT code (168 atoms): 48 s on one H200.", "DD-r²SCAN relaxation and search for lower states, in the DFT code (169 atoms): 54 s on one H200.", "r²SCAN relaxation and search for lower states of the perfect supercell, in the DFT code (168 atoms): 88 s on 16 vCPUs (AMD EPYC).", "r²SCAN relaxation and search for lower states, in the DFT code (169 atoms): 129 s on 16 vCPUs (AMD EPYC)."]}